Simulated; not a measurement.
{"formula": "CaLa6Se8", "space_group": "Fm-3m", "property": "plasma frequency and Fermi velocity", "method": {"name": "r²SCAN+rVV10", "program": "The DFT code and BoltzTraP2 26.3.1", "known_error": "In our tests on 28 metals, its plasma frequencies missed the measured ones by 13% in the median and were mostly too high, most of all in the magnets Fe and FeSn, at 1.7 and 2.6 times the measured."}, "notes": ["BoltzTraP2 interpolated the bands from 897 irreducible k-points. The sums over the Fermi surface are at 300 K, without spin–orbit coupling. The plasma frequency is Drude's, unscreened. All electrons are taken to have one mean free path λ, which isn't calculated. Correlations that make electrons heavier are left out."], "structure": {"cell": {"a": 12.104}, "sites": [["Ca", "4a", 0, 0, 0], ["La", "24d", 0, 0.25, 0.25], ["Se", "8c", 0.25, 0.25, 0.25], ["Se", "24e", 0.2452, 0, 0]], "relaxed_in": "r²SCAN+rVV10", "starting_structure": "a guess, made by putting other elements into a known structure and scaling its cell"}, "values": {"plasma_frequency_eV": 3.79, "rms_fermi_velocity_1e5_m_per_s": 7.16, "resistivity_times_mean_free_path_1e-16_ohm_m2": 25.0}, "ground_state": {"method": "r²SCAN+rVV10", "program": "dft", "energy_above_hull_meV_per_atom": 21, "magnetic_order": "none"}, "notes_on_the_results": {"notes": ["On their own k-mesh, these sums have 0.32 states per eV and atom at the Fermi level."]}, "run_times": {"this_property": ["r²SCAN+rVV10 single point with band energies, 11 runs (15 atoms, 5×5×5 k-mesh): from 8 s (bands at 16 k-points) to 69 s (bands at 897 k-points) on 16 vCPUs, summing to 5.3 min.", "BoltzTraP2, band interpolation and Boltzmann transport, 6 runs (15 atoms, 6 bands): from 4 s (16 irreducible k-points) to 16 s (897 irreducible k-points) on 4 vCPUs (AMD EPYC), summing to 40 s.", "Together these used 88 vCPU-minutes."]}}